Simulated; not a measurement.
{"formula": "LaTiF7", "space_group": "P2_1/c", "property": "infrared spectrum", "method": {"name": "r²SCAN, from the harmonic vibrations at Γ and the Born charges", "program": "dft", "known_error": "In our tests of r²SCAN on 200 measured infrared and Raman lines of 41 crystals, half of the frequencies were within 1.6% and nine in ten within 7%, soft ones worst, but no intensity was compared with a measurement."}, "notes": ["By symmetry, the optical modes are 27Ag + 27Bg, seen in Raman spectra alone; and 26Au + 25Bu, seen in infrared spectra alone.", "Only a few kinds of bond are examined in naming a mode's motion, so it may also stretch others.", "The lines are at their harmonic, transverse frequencies. Stability away from Γ wasn't calculated. Intensities are areas, averaged over directions and for a mole of the formula as it's written. A relative one has the largest as 100, and is null where symmetry forbids the line. Brackets give the direction of the field that is absorbed. Only the main shares of the kinetic energy are given.", "The remaining notes are on the crystal's structure and ground state.", "The gap of a halide in r²SCAN is typically 25 to 35% too narrow, by our tests."], "caution": "Some of these results are doubtful; see the notes after them.", "values": {"infrared_active_lines": 51, "strongest_line_cm-1": 542, "its_intensity_km_per_mol": 1089, "total_intensity_km_per_mol": 4665, "highest_polar_longitudinal_frequency_cm-1": 699, "lines": [{"frequency_cm-1": 56, "symmetry": "Bg", "relative_intensity": null, "raman_active": true, "kinetic_energy": "F 78%, La 22%", "motion": "turns TiF₆ groups"}, {"frequency_cm-1": 63, "symmetry": "Ag", "relative_intensity": null, "raman_active": true, "kinetic_energy": "La 47%, F 38%, Ti 15%"}, {"frequency_cm-1": 63, "symmetry": "Bg", "relative_intensity": null, "raman_active": true, "kinetic_energy": "F 92%", "motion": "turns TiF₆ groups"}, {"frequency_cm-1": 66, "symmetry": "Au (∥ b)", "relative_intensity": 0, "raman_active": false, "kinetic_energy": "F 89%", "motion": "turns TiF₆ groups"}, {"frequency_cm-1": 69, "symmetry": "Ag", "relative_intensity": null, "raman_active": true, "kinetic_energy": "F 92%", "motion": "turns TiF₆ groups"}, {"frequency_cm-1": 74, "symmetry": "Bg", "relative_intensity": null, "raman_active": true, "kinetic_energy": "F 53%, La 29%, Ti 19%", "motion": "shifts TiF₆ groups"}, {"frequency_cm-1": 78, "symmetry": "Ag", "relative_intensity": null, "raman_active": true, "kinetic_energy": "F 73%, La 22%"}, {"frequency_cm-1": 81, "symmetry": "Bu (⊥ b)", "relative_intensity": 1, "raman_active": false, "kinetic_energy": "F 87%"}, {"frequency_cm-1": 83, "symmetry": "Au (∥ b)", "relative_intensity": 0, "raman_active": false, "kinetic_energy": "F 61%, La 29%"}, {"frequency_cm-1": 86, "symmetry": "Bg", "relative_intensity": null, "raman_active": true, "kinetic_energy": "F 60%, La 33%"}, {"frequency_cm-1": 88, "symmetry": "Ag", "relative_intensity": null, "raman_active": true, "kinetic_energy": "F 79%"}, {"frequency_cm-1": 89, "symmetry": "Bg", "relative_intensity": null, "raman_active": true, "kinetic_energy": "F 61%, La 27%"}, {"frequency_cm-1": 92, "symmetry": "Bu (⊥ b)", "relative_intensity": 1, "raman_active": false, "kinetic_energy": "F 86%"}, {"frequency_cm-1": 98, "symmetry": "Bu (⊥ b)", "relative_intensity": 0, "raman_active": false, "kinetic_energy": "F 97%", "motion": "turns TiF₆ groups"}, {"frequency_cm-1": 98, "symmetry": "Ag", "relative_intensity": null, "raman_active": true, "kinetic_energy": "La 65%, F 29%"}, {"frequency_cm-1": 105, "symmetry": "Au (∥ b)", "relative_intensity": 0, "raman_active": false, "kinetic_energy": "F 97%", "motion": "turns TiF₆ groups"}, {"frequency_cm-1": 107, "symmetry": "Ag", "relative_intensity": null, "raman_active": true, "kinetic_energy": "F 81%"}, {"frequency_cm-1": 111, "symmetry": "Au (∥ b)", "relative_intensity": 5, "raman_active": false, "kinetic_energy": "F 74%, La 21%"}, {"frequency_cm-1": 112, "symmetry": "Bg", "relative_intensity": null, "raman_active": true, "kinetic_energy": "F 93%", "motion": "turns TiF₆ groups"}, {"frequency_cm-1": 119, "symmetry": "Ag", "relative_intensity": null, "raman_active": true, "kinetic_energy": "F 66%, La 32%"}, {"frequency_cm-1": 123, "symmetry": "Bu (⊥ b)", "relative_intensity": 1, "raman_active": false, "kinetic_energy": "F 69%, La 31%"}, {"frequency_cm-1": 126, "symmetry": "Au (∥ b)", "relative_intensity": 7, "raman_active": false, "kinetic_energy": "F 86%", "motion": "turns TiF₆ groups"}, {"frequency_cm-1": 127, "symmetry": "Bg", "relative_intensity": null, "raman_active": true, "kinetic_energy": "F 50%, La 46%"}, {"frequency_cm-1": 130, "symmetry": "Au (∥ b)", "relative_intensity": 6, "raman_active": false, "kinetic_energy": "F 56%, La 41%"}, {"frequency_cm-1": 132, "symmetry": "Bu (⊥ b)", "relative_intensity": 0, "raman_active": false, "kinetic_energy": "F 68%, La 30%"}, {"frequency_cm-1": 136, "symmetry": "Ag", "relative_intensity": null, "raman_active": true, "kinetic_energy": "F 80%"}, {"frequency_cm-1": 143, "symmetry": "Au (∥ b)", "relative_intensity": 0, "raman_active": false, "kinetic_energy": "F 74%, La 20%"}, {"frequency_cm-1": 144, "symmetry": "Au (∥ b)", "relative_intensity": 1, "raman_active": false, "kinetic_energy": "F 88%", "motion": "bends TiF₆ groups"}, {"frequency_cm-1": 145, "symmetry": "Ag", "relative_intensity": null, "raman_active": true, "kinetic_energy": "F 77%, La 20%"}, {"frequency_cm-1": 146, "symmetry": "Bu (⊥ b)", "relative_intensity": 3, "raman_active": false, "kinetic_energy": "F 74%, La 25%", "motion": "bends TiF₆ groups"}, {"frequency_cm-1": 146, "symmetry": "Bg", "relative_intensity": null, "raman_active": true, "kinetic_energy": "F 70%, La 21%"}, {"frequency_cm-1": 150, "symmetry": "Ag", "relative_intensity": null, "raman_active": true, "kinetic_energy": "F 81%, Ti 17%", "motion": "shifts TiF₆ groups"}, {"frequency_cm-1": 152, "symmetry": "Bu (⊥ b)", "relative_intensity": 16, "raman_active": false, "kinetic_energy": "F 66%, La 30%"}, {"frequency_cm-1": 158, "symmetry": "Bu (⊥ b)", "relative_intensity": 25, "raman_active": false, "kinetic_energy": "F 57%, La 41%"}, {"frequency_cm-1": 162, "symmetry": "Bg", "relative_intensity": null, "raman_active": true, "kinetic_energy": "F 70%, La 22%"}, {"frequency_cm-1": 164, "symmetry": "Au (∥ b)", "relative_intensity": 0, "raman_active": false, "kinetic_energy": "F 75%, La 23%"}, {"frequency_cm-1": 170, "symmetry": "Au (∥ b)", "relative_intensity": 0, "raman_active": false, "kinetic_energy": "F 73%, La 15%"}, {"frequency_cm-1": 171, "symmetry": "Bg", "relative_intensity": null, "raman_active": true, "kinetic_energy": "F 80%, La 16%"}, {"frequency_cm-1": 172, "symmetry": "Bu (⊥ b)", "relative_intensity": 3, "raman_active": false, "kinetic_energy": "F 93%", "motion": "bends TiF₆ groups"}, {"frequency_cm-1": 174, "symmetry": "Bg", "relative_intensity": null, "raman_active": true, "kinetic_energy": "F 90%", "motion": "bends TiF₆ groups"}, {"frequency_cm-1": 176, "symmetry": "Ag", "relative_intensity": null, "raman_active": true, "kinetic_energy": "F 97%", "motion": "bends TiF₆ groups"}, {"frequency_cm-1": 178, "symmetry": "Bu (⊥ b)", "relative_intensity": 4, "raman_active": false, "kinetic_energy": "F 89%", "motion": "bends TiF₆ groups"}, {"frequency_cm-1": 178, "symmetry": "Ag", "relative_intensity": null, "raman_active": true, "kinetic_energy": "F 92%"}, {"frequency_cm-1": 184, "symmetry": "Bg", "relative_intensity": null, "raman_active": true, "kinetic_energy": "F 96%", "motion": "bends TiF₆ groups"}, {"frequency_cm-1": 185, "symmetry": "Au (∥ b)", "relative_intensity": 1, "raman_active": false, "kinetic_energy": "F 93%", "motion": "bends TiF₆ groups"}, {"frequency_cm-1": 186, "symmetry": "Bu (⊥ b)", "relative_intensity": 4, "raman_active": false, "kinetic_energy": "F 94%", "motion": "bends TiF₆ groups"}, {"frequency_cm-1": 188, "symmetry": "Au (∥ b)", "relative_intensity": 0, "raman_active": false, "kinetic_energy": "F 85%"}, {"frequency_cm-1": 191, "symmetry": "Ag", "relative_intensity": null, "raman_active": true, "kinetic_energy": "F 95%", "motion": "bends TiF₆ groups"}, {"frequency_cm-1": 209, "symmetry": "Bg", "relative_intensity": null, "raman_active": true, "kinetic_energy": "F 64%, La 29%"}, {"frequency_cm-1": 217, "symmetry": "Ag", "relative_intensity": null, "raman_active": true, "kinetic_energy": "F 65%, La 34%"}, {"frequency_cm-1": 229, "symmetry": "Au (∥ b)", "relative_intensity": 4, "raman_active": false, "kinetic_energy": "F 54%, La 45%"}, {"frequency_cm-1": 237, "symmetry": "Bu (⊥ b)", "relative_intensity": 3, "raman_active": false, "kinetic_energy": "F 85%"}, {"frequency_cm-1": 243, "symmetry": "Bg", "relative_intensity": null, "raman_active": true, "kinetic_energy": "F 86%"}, {"frequency_cm-1": 257, "symmetry": "Au (∥ b)", "relative_intensity": 0, "raman_active": false, "kinetic_energy": "F 98%", "motion": "bends TiF₆ groups"}, {"frequency_cm-1": 261, "symmetry": "Bu (⊥ b)", "relative_intensity": 1, "raman_active": false, "kinetic_energy": "F 94%", "motion": "bends TiF₆ groups"}, {"frequency_cm-1": 270, "symmetry": "Ag", "relative_intensity": null, "raman_active": true, "kinetic_energy": "F 98%", "motion": "bends TiF₆ groups"}, {"frequency_cm-1": 270, "symmetry": "Bg", "relative_intensity": null, "raman_active": true, "kinetic_energy": "F 98%", "motion": "bends TiF₆ groups"}, {"frequency_cm-1": 276, "symmetry": "Bu (⊥ b)", "relative_intensity": 0, "raman_active": false, "kinetic_energy": "F 96%", "motion": "bends TiF₆ groups"}, {"frequency_cm-1": 276, "symmetry": "Ag", "relative_intensity": null, "raman_active": true, "kinetic_energy": "F 97%", "motion": "bends TiF₆ groups"}, {"frequency_cm-1": 277, "symmetry": "Au (∥ b)", "relative_intensity": 0, "raman_active": false, "kinetic_energy": "F 85%", "motion": "bends TiF₆ groups"}, {"frequency_cm-1": 278, "symmetry": "Bg", "relative_intensity": null, "raman_active": true, "kinetic_energy": "F 97%", "motion": "bends TiF₆ groups"}, {"frequency_cm-1": 282, "symmetry": "Au (∥ b)", "relative_intensity": 0, "raman_active": false, "kinetic_energy": "F 90%", "motion": "bends TiF₆ groups"}, {"frequency_cm-1": 284, "symmetry": "Bu (⊥ b)", "relative_intensity": 0, "raman_active": false, "kinetic_energy": "F 96%", "motion": "bends TiF₆ groups"}, {"frequency_cm-1": 288, "symmetry": "Ag", "relative_intensity": null, "raman_active": true, "kinetic_energy": "F 95%", "motion": "bends TiF₆ groups"}, {"frequency_cm-1": 290, "symmetry": "Bg", "relative_intensity": null, "raman_active": true, "kinetic_energy": "F 73%, Ti 27%", "motion": "bends TiF₆ groups"}, {"frequency_cm-1": 297, "symmetry": "Bu (⊥ b)", "relative_intensity": 3, "raman_active": false, "kinetic_energy": "F 68%, Ti 29%", "motion": "bends TiF₆ groups"}, {"frequency_cm-1": 299, "symmetry": "Ag", "relative_intensity": null, "raman_active": true, "kinetic_energy": "F 75%, Ti 24%", "motion": "bends TiF₆ groups"}, {"frequency_cm-1": 299, "symmetry": "Bg", "relative_intensity": null, "raman_active": true, "kinetic_energy": "F 82%", "motion": "bends TiF₆ groups"}, {"frequency_cm-1": 300, "symmetry": "Au (∥ b)", "relative_intensity": 0, "raman_active": false, "kinetic_energy": "F 70%, Ti 28%", "motion": "bends TiF₆ groups"}, {"frequency_cm-1": 302, "symmetry": "Bu (⊥ b)", "relative_intensity": 2, "raman_active": false, "kinetic_energy": "F 74%, Ti 25%", "motion": "bends TiF₆ groups"}, {"frequency_cm-1": 304, "symmetry": "Au (∥ b)", "relative_intensity": 0, "raman_active": false, "kinetic_energy": "F 79%, Ti 20%", "motion": "bends TiF₆ groups"}, {"frequency_cm-1": 306, "symmetry": "Bu (⊥ b)", "relative_intensity": 0, "raman_active": false, "kinetic_energy": "F 67%, Ti 28%", "motion": "bends TiF₆ groups"}, {"frequency_cm-1": 307, "symmetry": "Bg", "relative_intensity": null, "raman_active": true, "kinetic_energy": "F 80%", "motion": "bends TiF₆ groups"}, {"frequency_cm-1": 308, "symmetry": "Ag", "relative_intensity": null, "raman_active": true, "kinetic_energy": "F 67%, Ti 24%", "motion": "bends TiF₆ groups"}, {"frequency_cm-1": 315, "symmetry": "Au (∥ b)", "relative_intensity": 0, "raman_active": false, "kinetic_energy": "F 70%, Ti 24%", "motion": "bends TiF₆ groups"}, {"frequency_cm-1": 316, "symmetry": "Bg", "relative_intensity": null, "raman_active": true, "kinetic_energy": "F 76%, Ti 21%", "motion": "bends TiF₆ groups"}, {"frequency_cm-1": 321, "symmetry": "Ag", "relative_intensity": null, "raman_active": true, "kinetic_energy": "F 76%", "motion": "bends TiF₆ groups"}, {"frequency_cm-1": 327, "symmetry": "Au (∥ b)", "relative_intensity": 15, "raman_active": false, "kinetic_energy": "F 95%", "motion": "stretches La–F"}, {"frequency_cm-1": 329, "symmetry": "Ag", "relative_intensity": null, "raman_active": true, "kinetic_energy": "F 95%", "motion": "stretches La–F"}, {"frequency_cm-1": 380, "symmetry": "Bu (⊥ b)", "relative_intensity": 19, "raman_active": false, "kinetic_energy": "F 95%", "motion": "stretches La–F"}, {"frequency_cm-1": 385, "symmetry": "Bg", "relative_intensity": null, "raman_active": true, "kinetic_energy": "F 86%", "motion": "stretches La–F"}, {"frequency_cm-1": 453, "symmetry": "Ag", "relative_intensity": null, "raman_active": true, "kinetic_energy": "F 100%", "motion": "stretches Ti–F antisymmetrically"}, {"frequency_cm-1": 458, "symmetry": "Bu (⊥ b)", "relative_intensity": 2, "raman_active": false, "kinetic_energy": "F 100%", "motion": "stretches Ti–F antisymmetrically"}, {"frequency_cm-1": 458, "symmetry": "Bg", "relative_intensity": null, "raman_active": true, "kinetic_energy": "F 100%", "motion": "stretches Ti–F antisymmetrically"}, {"frequency_cm-1": 459, "symmetry": "Au (∥ b)", "relative_intensity": 0, "raman_active": false, "kinetic_energy": "F 100%", "motion": "stretches Ti–F antisymmetrically"}, {"frequency_cm-1": 459, "symmetry": "Ag", "relative_intensity": null, "raman_active": true, "kinetic_energy": "F 99%", "motion": "stretches Ti–F antisymmetrically"}, {"frequency_cm-1": 462, "symmetry": "Bg", "relative_intensity": null, "raman_active": true, "kinetic_energy": "F 99%", "motion": "stretches Ti–F antisymmetrically"}, {"frequency_cm-1": 467, "symmetry": "Au (∥ b)", "relative_intensity": 3, "raman_active": false, "kinetic_energy": "F 99%", "motion": "stretches Ti–F antisymmetrically"}, {"frequency_cm-1": 513, "symmetry": "Au (∥ b)", "relative_intensity": 42, "raman_active": false, "kinetic_energy": "F 55%, Ti 45%", "motion": "stretches Ti–F antisymmetrically"}, {"frequency_cm-1": 514, "symmetry": "Bu (⊥ b)", "relative_intensity": 4, "raman_active": false, "kinetic_energy": "F 56%, Ti 44%", "motion": "stretches Ti–F antisymmetrically"}, {"frequency_cm-1": 518, "symmetry": "Ag", "relative_intensity": null, "raman_active": true, "kinetic_energy": "F 55%, Ti 45%", "motion": "stretches Ti–F antisymmetrically"}, {"frequency_cm-1": 520, "symmetry": "Bu (⊥ b)", "relative_intensity": 86, "raman_active": false, "kinetic_energy": "F 60%, Ti 40%", "motion": "stretches Ti–F antisymmetrically"}, {"frequency_cm-1": 523, "symmetry": "Au (∥ b)", "relative_intensity": 52, "raman_active": false, "kinetic_energy": "F 56%, Ti 44%", "motion": "stretches Ti–F antisymmetrically"}, {"frequency_cm-1": 525, "symmetry": "Bg", "relative_intensity": null, "raman_active": true, "kinetic_energy": "F 53%, Ti 46%", "motion": "stretches Ti–F antisymmetrically"}, {"frequency_cm-1": 535, "symmetry": "Bg", "relative_intensity": null, "raman_active": true, "kinetic_energy": "F 53%, Ti 47%", "motion": "stretches Ti–F antisymmetrically"}, {"frequency_cm-1": 541, "symmetry": "Ag", "relative_intensity": null, "raman_active": true, "kinetic_energy": "F 51%, Ti 48%", "motion": "stretches Ti–F antisymmetrically"}, {"frequency_cm-1": 542, "symmetry": "Bu (⊥ b)", "relative_intensity": 100, "raman_active": false, "kinetic_energy": "F 54%, Ti 46%", "motion": "stretches Ti–F antisymmetrically"}, {"frequency_cm-1": 568, "symmetry": "Bu (⊥ b)", "relative_intensity": 8, "raman_active": false, "kinetic_energy": "F 94%", "motion": "stretches Ti–F antisymmetrically"}, {"frequency_cm-1": 569, "symmetry": "Ag", "relative_intensity": null, "raman_active": true, "kinetic_energy": "Ti 51%, F 48%", "motion": "stretches Ti–F antisymmetrically"}, {"frequency_cm-1": 629, "symmetry": "Bu (⊥ b)", "relative_intensity": 0, "raman_active": false, "kinetic_energy": "F 100%", "motion": "stretches Ti–F symmetrically"}, {"frequency_cm-1": 633, "symmetry": "Au (∥ b)", "relative_intensity": 0, "raman_active": false, "kinetic_energy": "F 99%", "motion": "stretches Ti–F symmetrically"}, {"frequency_cm-1": 637, "symmetry": "Bg", "relative_intensity": null, "raman_active": true, "kinetic_energy": "F 98%", "motion": "stretches Ti–F symmetrically"}, {"frequency_cm-1": 642, "symmetry": "Ag", "relative_intensity": null, "raman_active": true, "kinetic_energy": "F 100%", "motion": "stretches Ti–F symmetrically"}, {"frequency_cm-1": 673, "symmetry": "Bg", "relative_intensity": null, "raman_active": true, "kinetic_energy": "F 62%, Ti 37%", "motion": "stretches Ti–F antisymmetrically"}, {"frequency_cm-1": 699, "symmetry": "Au (∥ b)", "relative_intensity": 0, "raman_active": false, "kinetic_energy": "F 59%, Ti 41%", "motion": "stretches Ti–F antisymmetrically"}]}, "structure": {"cell": {"a": 9.221, "b": 5.577, "c": 12.375, "beta": 118.7}, "sites": [["La", "4e", 0.1891, 0.2399, 0.2631], ["Ti", "4e", 0.2763, 0.7445, 0.0426], ["F", "4e", 0.039, 0.6167, 0.7259], ["F", "4e", 0.046, 0.7352, 0.9504], ["F", "4e", 0.2632, 0.5534, 0.163], ["F", "4e", 0.2692, 0.0152, 0.1287], ["F", "4e", 0.2875, 0.5616, 0.4241], ["F", "4e", 0.2851, 0.0332, 0.4598], ["F", "4e", 0.4932, 0.2359, 0.3655]], "relaxed_in": "r²SCAN", "starting_structure": "a guess, made by putting other elements into another crystal's structure, and relaxing or resizing it with learned potentials"}, "ground_state": {"method": "r²SCAN", "program": "dft", "energy_above_hull_meV_per_atom": 0, "magnetic_order": "none"}, "notes_on_the_results": {"notes": ["The second strongest line, at 520 cm⁻¹, is 86% as strong as the strongest, so a small error could make them change places.", "The Born charges, as means over directions and each element's atoms, are 4.40 for La, 4.80 for Ti and −1.31 for F. A line's dipole needn't follow from the mean Born charges, since their principal values run from −2.99 to −0.58 for F."]}, "run_times": {"this_property": ["r²SCAN DFPT Γ-point phonons, permittivity and Born charges with their ground state (36 atoms, 24 k-points, further k-points of its own for the field's response): 3.0 min on 16 vCPUs (Intel Xeon)."]}}